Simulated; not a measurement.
{"series": "The ideal strength of fluorite-type crystals in tension along [1 1 0]", "what_changes": "the crystal", "about": "These values are gathered from the members' own records, and the series may have further members that aren't given here. A pair of members is compared in the methods that have both. The methods disagree on it if two put it in opposite orders, each by more than any stated margin, and it's otherwise too close to tell if one is within that margin. Signs are counted likewise. A percentage is null where the mean size is within the margin. Agreement between methods doesn't show that they're right.", "quantities": [{"quantity": "the peak stress, in GPa", "methods_and_checks": [{"for": ["fluorite-type CaF2", "fluorite-type SrF2", "fluorite-type BaF2", "fluorite-type CeO2"], "about": "The ideal strength is the first peak of the true stress against the engineering strain, along a path that keeps the cell's periodicity and the symmetry that the load leaves. It is an upper bound for a crystal with no defects, and real ones usually fail far below it. Each functional followed its own path in VASP 6.6.1 (a patched build), but any value of HSE06's is an estimate from a single point. On the cases calculated so far, the main method missed its check against published measurements, most of them taken from abstracts or at second hand: the limit in tension should be at least the strength of the best whiskers, nanowires and sheets, and was 2.4 times that at the median of 31 axes. But it was over 10% below in 5, mostly fcc metals along [1 1 0], whose measurements are themselves doubtful. Over all, the order was right in 84% of the pairs whose measurements differ by over 30%."}, {"for": ["fluorite-type CoSi2", "fluorite-type NiSi2", "fluorite-type PtAl2", "fluorite-type AuAl2"], "about": "The ideal strength is the first peak of the true stress against the engineering strain, along a path that keeps the cell's periodicity and the symmetry that the load leaves. It is an upper bound for a crystal with no defects, and real ones usually fail far below it. Each functional followed its own path in VASP 6.6.1 (a patched build). On the cases calculated so far, the main method missed its check against published measurements, most of them taken from abstracts or at second hand: the limit in tension should be at least the strength of the best whiskers, nanowires and sheets, and was 2.4 times that at the median of 31 axes. But it was over 10% below in 5, mostly fcc metals along [1 1 0], whose measurements are themselves doubtful. Over all, the order was right in 84% of the pairs whose measurements differ by over 30%."}], "members": [{"member": "fluorite-type CaF2", "note": "In r²SCAN the path becomes unstable at about 11.4% strain and 9.24 GPa, which is 72% of its highest stress, by a soft phonon at q = (1, 0, 0). Beyond that the crystal would leave this path. It may fail there, or turn into a less symmetric form that carries more, which wasn't followed.", "r2SCAN": 12.8, "PBEsol": 11.6, "RPBE": 7.3, "HSE06": 11.1}, {"member": "fluorite-type CoSi2", "note": "In r²SCAN the path becomes unstable at about 13.8% strain and 28.6 GPa, which is 92% of its highest stress, by a long elastic wave that runs along about (1, 0, 0) in x, y and z and moves the atoms along (0, 0, 1). Beyond that the crystal would leave this path. It may fail there, or turn into a less symmetric form that carries more, which wasn't followed.", "r2SCAN": 31.1, "PBEsol": 27.4, "RPBE": 23.3}, {"member": "fluorite-type NiSi2", "note": "Beyond that the crystal would leave this path. It may fail there, or turn into a less symmetric form that carries more, which wasn't followed.", "r2SCAN": 23.2, "PBEsol": 21.9, "RPBE": 18.4}, {"member": "fluorite-type SrF2", "note": "In r²SCAN the path becomes unstable at about 14.1% strain and 9.58 GPa, which is 82% of its highest stress, by a soft phonon at q = (1, 0, 0). Beyond that the crystal would leave this path. It may fail there, or turn into a less symmetric form that carries more, which wasn't followed.", "r2SCAN": 11.6, "PBEsol": 10.8, "RPBE": 7.03, "HSE06": 10.2}, {"member": "fluorite-type BaF2", "note": "In r²SCAN the path becomes unstable at about 15.3% strain and 7.94 GPa, which is 86% of its highest stress, by a soft phonon at q = (1, 0, 0). Beyond that the crystal would leave this path. It may fail there, or turn into a less symmetric form that carries more, which wasn't followed.", "r2SCAN": 9.27, "PBEsol": 8.75, "RPBE": 5.59, "HSE06": 8.19}, {"member": "fluorite-type CeO2", "note": "In r²SCAN the path becomes unstable at about 13.8% strain and 15.0 GPa, which is 79% of its highest stress, by a soft phonon at q = (1, 0, 0). Beyond that the crystal would leave this path. It may fail there, or turn into a less symmetric form that carries more, which wasn't followed.", "r2SCAN": 19.0, "PBEsol": 19.4, "RPBE": 12.4, "HSE06": 18.2}, {"member": "fluorite-type PtAl2", "note": "In r²SCAN the path becomes unstable at about 16.3% strain and 22.9 GPa, which is 90% of its highest stress, by a soft phonon at q = (0.5, -0.5, 0.5). Beyond that the crystal would leave this path. It may fail there, or turn into a less symmetric form that carries more, which wasn't followed.", "r2SCAN": 25.3, "PBEsol": 23.2, "RPBE": 21.0}, {"member": "fluorite-type AuAl2", "PBEsol": 15.2, "RPBE": 12.1}]}, {"quantity": "the strain at the peak, in per cent", "methods_and_checks": [{"for": ["fluorite-type CaF2", "fluorite-type SrF2", "fluorite-type BaF2", "fluorite-type CeO2"], "about": "The ideal strength is the first peak of the true stress against the engineering strain, along a path that keeps the cell's periodicity and the symmetry that the load leaves. It is an upper bound for a crystal with no defects, and real ones usually fail far below it. Each functional followed its own path in VASP 6.6.1 (a patched build), but any value of HSE06's is an estimate from a single point. On the cases calculated so far, the main method missed its check against published measurements, most of them taken from abstracts or at second hand: the limit in tension should be at least the strength of the best whiskers, nanowires and sheets, and was 2.4 times that at the median of 31 axes. But it was over 10% below in 5, mostly fcc metals along [1 1 0], whose measurements are themselves doubtful. Over all, the order was right in 84% of the pairs whose measurements differ by over 30%."}, {"for": ["fluorite-type CoSi2", "fluorite-type NiSi2", "fluorite-type PtAl2", "fluorite-type AuAl2"], "about": "The ideal strength is the first peak of the true stress against the engineering strain, along a path that keeps the cell's periodicity and the symmetry that the load leaves. It is an upper bound for a crystal with no defects, and real ones usually fail far below it. Each functional followed its own path in VASP 6.6.1 (a patched build). On the cases calculated so far, the main method missed its check against published measurements, most of them taken from abstracts or at second hand: the limit in tension should be at least the strength of the best whiskers, nanowires and sheets, and was 2.4 times that at the median of 31 axes. But it was over 10% below in 5, mostly fcc metals along [1 1 0], whose measurements are themselves doubtful. Over all, the order was right in 84% of the pairs whose measurements differ by over 30%."}], "members": [{"member": "fluorite-type CaF2", "note": "In r²SCAN the path becomes unstable at about 11.4% strain and 9.24 GPa, which is 72% of its highest stress, by a soft phonon at q = (1, 0, 0). Beyond that the crystal would leave this path. It may fail there, or turn into a less symmetric form that carries more, which wasn't followed.", "r2SCAN": 25.0, "PBEsol": 25.0, "RPBE": 25.0}, {"member": "fluorite-type CoSi2", "note": "In r²SCAN the path becomes unstable at about 13.8% strain and 28.6 GPa, which is 92% of its highest stress, by a long elastic wave that runs along about (1, 0, 0) in x, y and z and moves the atoms along (0, 0, 1). Beyond that the crystal would leave this path. It may fail there, or turn into a less symmetric form that carries more, which wasn't followed.", "r2SCAN": 16.2, "PBEsol": 14.4, "RPBE": 14.7}, {"member": "fluorite-type NiSi2", "note": "Beyond that the crystal would leave this path. It may fail there, or turn into a less symmetric form that carries more, which wasn't followed.", "r2SCAN": 22.5, "PBEsol": 22.5, "RPBE": 22.5}, {"member": "fluorite-type SrF2", "note": "In r²SCAN the path becomes unstable at about 14.1% strain and 9.58 GPa, which is 82% of its highest stress, by a soft phonon at q = (1, 0, 0). Beyond that the crystal would leave this path. It may fail there, or turn into a less symmetric form that carries more, which wasn't followed.", "r2SCAN": 25.0, "PBEsol": 25.0, "RPBE": 22.5}, {"member": "fluorite-type BaF2", "note": "In r²SCAN the path becomes unstable at about 15.3% strain and 7.94 GPa, which is 86% of its highest stress, by a soft phonon at q = (1, 0, 0). Beyond that the crystal would leave this path. It may fail there, or turn into a less symmetric form that carries more, which wasn't followed.", "r2SCAN": 25.0, "PBEsol": 25.0, "RPBE": 22.5}, {"member": "fluorite-type CeO2", "note": "In r²SCAN the path becomes unstable at about 13.8% strain and 15.0 GPa, which is 79% of its highest stress, by a soft phonon at q = (1, 0, 0). Beyond that the crystal would leave this path. It may fail there, or turn into a less symmetric form that carries more, which wasn't followed.", "r2SCAN": 27.5, "PBEsol": 27.5, "RPBE": 25.0}, {"member": "fluorite-type PtAl2", "note": "In r²SCAN the path becomes unstable at about 16.3% strain and 22.9 GPa, which is 90% of its highest stress, by a soft phonon at q = (0.5, -0.5, 0.5). Beyond that the crystal would leave this path. It may fail there, or turn into a less symmetric form that carries more, which wasn't followed.", "r2SCAN": 21.9, "PBEsol": 18.8, "RPBE": 21.2}, {"member": "fluorite-type AuAl2", "r2SCAN": 17.5, "PBEsol": 22.5, "RPBE": 20.0}], "agreement": {"margin": 2.0, "all methods": {"on_each_member's_sign": {"agree": 8, "disagree": 0}, "on_each_pair's_order": {"agree": 16, "disagree": 1, "too_close_to_tell": 11}}, "PBEsol against r2SCAN": {"on_each_member's_sign": {"agree": 8, "disagree": 0}, "on_each_pair's_order": {"agree": 21, "disagree": 1, "too_close_to_tell": 6}, "mean_difference": 0.0125, "mean_absolute_difference_as_percent_of_the_mean_size": 5.5, "mean_absolute_difference_in_changes_between_members_as_percent_of_their_mean_size": 51.2}, "RPBE against r2SCAN": {"on_each_member's_sign": {"agree": 8, "disagree": 0}, "on_each_pair's_order": {"agree": 17, "disagree": 0, "too_close_to_tell": 11}, "mean_difference": -0.9, "mean_absolute_difference_as_percent_of_the_mean_size": 6.8, "mean_absolute_difference_in_changes_between_members_as_percent_of_their_mean_size": 43.5}}}]}